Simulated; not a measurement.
{"reaction": "SiH3N(CH3)2 + OH → SiH2N(CH3)2 + H2O", "what": "Abstraction in the gas: OH takes H from Si.", "about": "One reaction of two uncharged molecules in the gas. The first is a precursor for atomic layer or chemical vapour deposition, a fragment of one or the product of its earlier exchanges, and the other a co-reactant, etchant, by-product or radical that it may meet. Such reactions run where doses overlap, and are only analogues of those on a surface. The reaction was listed by rule, so the same pair may react faster in another way, and its molecules may never have been made. Each is taken as a monomer, though some, such as BH3 and many of Al's, dimerise. Formulas show which atoms are joined, and no multiple bonds.", "method": {"program": "PySCF 2.15.1, in Gaussian basis sets with density fitting. Elements beyond Kr have scalar-relativistic core potentials, and lighter ones no relativity.", "search": "The learned potential OrbMol-v2 searched each molecule's shapes, conformers and spins. It sought the path from random guesses with the bonds half made, and by drawing the free molecules together, and followed each saddle down on both sides. Isomers of one complex are taken to interconvert freely.", "structures": "The lowest few forms of each molecule and the lowest path's saddles were relaxed in ωB97X-D3(BJ), in def2-TZVP with def2-SVP on C and H. So were that path's intermediates, and the reactants' complex and the deepest one where the potential binds them by over 34 kJ/mol, in one whole spin. That functional also gave the harmonic vibrations (by finite differences), the dipoles, the Mayer bond orders and the Hirshfeld charges, whose free atoms are spherical, spin-restricted Hartree–Fock ones.", "energies": "Single points on those structures in def2-TZVPD, with no counterpoise correction. ωB97M-V is the main method, and each molecule has the spin that is lowest in it. Open shells are unrestricted, and so is a singlet saddle, pair's complex or molecule with a partly filled d shell, where ωB97X-D3(BJ) finds that lower. Those states were tested for stability only in that functional, from which the others start. The d⁰ molecules of Cr, Ru and Os were tested too, unless a doubt says otherwise, but are taken as open shells only where all four functionals prefer that by 8 kJ/mol or more, since exact exchange favours it. Other singlet molecules are restricted and untested. r²SCAN has no exact exchange, and usually puts barriers too low. Spin–orbit coupling is left out, but for the levels of free O, OH and halogen atoms, which are from separate first-order PBE0 runs in our DFT code.", "CCSD(T)": "On restricted Hartree–Fock orbitals with a frozen core, in def2-TZVPP, plus MP2's change on going to def2-QZVPP. It isn't extrapolated to a complete basis. Transition metals' outer s and p shells, and the d shells of Ga to Br and In to I, are correlated in these valence bases with no counterpoise correction, which overbinds their saddles and complexes (by up to 26 kJ/mol, or 39%, in a few tests in MP2).", "thermal_terms": "Ideal gases at 1 bar, of rigid rotors with unscaled harmonic vibrations, each in one conformer. The entropy of modes under about 100 cm⁻¹ is damped by Grimme's formula. All the methods share these terms.", "rates": "Transition-state theory from the free reactants over each saddle, with Eckart's tunnelling. That is in series with their meeting, as hard spheres 5 Å across, and with the products' parting, by detailed balance with such a meeting (or for a single product, with its falling apart at kT/h). They're forward rates, in the limit of high pressure, with any complex in a steady state. An error of 10 kJ/mol changes one eightfold at 300 °C. The shared entropies' error can be tenfold too, and isn't in the spread."}, "known_errors": ["Against measurements on small molecules, ωB97M-V missed three of our five marks. Its reaction enthalpies are off by 7 kJ/mol on average (8%) in 27 cases with no transition metal, which passed, and by 20 (24%) in 14 with one, which missed. Its 16 rates of abstraction are off threefold on average, which passed. Its 12 other rates are off twentyfold, and their changes between like cases by 106%, which missed. The worst are its only two of transition metals: Ti(NMe2)4 with NH3 is ten million times too slow, for no known reason, and Fe(CO)4 with H2, which changes spin, 20,000 times too fast. Its 20 activation energies are off by 7 kJ/mol (42%), which missed. In that order CCSD(T), which lacks that Ti case, is off by 6%, 16%, elevenfold, eightfold and 21%. Four more cases have no calculated rate. Nearly all the rates are of silanes and germanes, and none is of Mo, W, Ru, Rh or Ir, nor of an exchange between centres, a silylation, an addition to an oxo or a transfer of O.", "In 47 random cases with a rate, most of them small, a separate search from other random starts gave one over ten times higher in 1 (2%), by 300,000 times, and over ten times lower in 2.", "DFT refines only the potential's lowest saddle for a stage, unless that fails. "], "molecules": {"SiH3N(CH3)2": {"spin": "singlet", "reacting_bonds": ["Si–H 1.49 Å, order 0.95"], "charges_e": ["Si +0.34"], "dipole_D": 1.06, "symmetry_number": 1}, "OH": {"spin": "doublet", "dipole_D": 1.75, "symmetry_number": 1}, "SiH2N(CH3)2": {"spin": "doublet", "dipole_D": 1.64, "symmetry_number": 1}, "H2O": {"spin": "singlet", "reacting_bonds": ["O–H 0.96 Å, order 1.00"], "dipole_D": 2.05, "symmetry_number": 2}}, "reaction_enthalpy_at_298_K_kJ_mol": {"ωB97M-V": -114.8, "PW6B95-D3(BJ)": -122.2, "PBE0-D3(BJ)": -125.9, "r²SCAN-D4": -125.7, "CCSD(T)": -121.3, "range": "11.1 kJ/mol, 9% of their mean size", "signs": "agree"}, "of_which_zero_point_kJ_mol": 8.5, "reaction_entropy_at_298_K_J_mol_K": 5.4, "ωB97M-V_reaction_free_energy_at_1_bar_kJ_mol": {"100 °C": -117.0, "200 °C": -117.7, "300 °C": -118.3, "400 °C": -118.9}, "paths": [{"whole_spin": "doublet", "tries": 224, "path": "The lowest found. A lower one may exist.", "stages": [{"imaginary_mode_cm-1": "300i", "enthalpy_over_the_free_reactants_at_298_K_kJ_mol": {"ωB97M-V": -7.9, "PW6B95-D3(BJ)": -15.2, "PBE0-D3(BJ)": -17.0, "r²SCAN-D4": -24.3, "CCSD(T)": -1.5, "range": "22.8 kJ/mol, 173% of their mean size", "signs": "too near zero to tell"}, "of_which_zero_point_kJ_mol": 3.8, "entropy_at_298_K_J_mol_K": -126.3, "parting": ["Si–H 1.53 Å, order 0.82"], "forming": ["O–H 1.66 Å, order 0.16"], "other_bonds_between_the_two": ["Si–O 2.91 Å, order 0.13"], "charge_on_the_first_reactants_atoms_e": 0.09, "spin_on_them": 0.21, "structure_Å": "C 0.00 0.00 0.00; H 0.89 0.64 0.10; H -0.31 -0.31 1.01; H 0.30 -0.90 -0.56; N -1.08 0.73 -0.65; C -0.73 1.23 -1.97; H -0.45 0.42 -2.67; H -1.57 1.78 -2.41; H 0.13 1.92 -1.90; Si -2.70 0.30 -0.27; H -2.89 0.59 1.22; H -3.03 -1.14 -0.48; H -3.61 1.14 -1.08; O -2.06 1.57 2.27; H -1.52 1.93 1.55"}]}], "rates": {"°C": [100, 200, 300, 400], "log10_rate_constant_cm3_per_molecule_and_s": {"ωB97M-V": [-12.0, -12.1, -12.1, -12.1], "PW6B95-D3(BJ)": [-11.0, -11.3, -11.5, -11.6], "PBE0-D3(BJ)": [-10.7, -11.1, -11.3, -11.4], "r²SCAN-D4": [-9.8, -10.3, -10.6, -10.9], "CCSD(T)": [-12.9, -12.8, -12.7, -12.6], "range": [3.1, 2.5, 2.1, 1.7]}, "ωB97M-V_log10_chance_per_collision": [-2.7, -2.9, -3.0, -3.0], "ωB97M-V_limited_at_300_°C_by": "a saddle", "ωB97M-V_tunnelling_factor_at_the_highest_saddle": [1.0, 1.0, 1.0, 1.0]}, "doubts": ["Some of these results are doubtful; see the notes after them."], "notes_on_the_results": {"doubts": ["Its highest saddle lies below the free reactants in electronic energy, where transition-state theory overstates the rate. No barrier was sought on the way into the complex before it."]}, "run_times": ["search over shapes, conformers and spins, with the learned potential OrbMol-v2, 4 runs (2 to 13 atoms): 9 to 23 s each on 4 vCPUs (AMD EPYC, Intel Xeon).", "ωB97X-D3(BJ) relaxations and vibrations, and single points in four functionals, in PySCF, 4 runs (2 to 13 atoms): 7 to 444 s each on 4 vCPUs (AMD EPYC).", "search for a reaction's path, with the learned potential OrbMol-v2, 2 runs (15 atoms): 416 to 468 s each on 16 vCPUs (AMD EPYC).", "ωB97X-D3(BJ) saddle search and vibrations, and single points in four functionals, in PySCF (15 atoms): 448 s on 8 vCPUs (AMD EPYC).", "CCSD(T) in a triple-zeta basis, and MP2 in that and a quadruple-zeta one, in PySCF (15 atoms): 2,633 s on 16 vCPUs (AMD EPYC).", "CCSD(T) in a triple-zeta basis, and MP2 in that and a quadruple-zeta one, in PySCF, 2 runs (12 to 13 atoms): 349 to 1,318 s each on 8 vCPUs (AMD EPYC, Intel Xeon).", "CCSD(T) in a triple-zeta basis, and MP2 in that and a quadruple-zeta one, in PySCF, 2 runs (2 to 3 atoms): 5 s each on 4 vCPUs (AMD EPYC)."]}